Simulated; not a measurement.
{"formula": "Ti(AsO4)F", "space_group": "C2/c", "property": "lattice thermal conductivity", "of": {"temperature_K": 300}, "method": {"name": "the phonons' Boltzmann equation with three-phonon, four-phonon and isotope scattering, and wave-like tunnelling between branches, on forces from r²SCAN", "program": "The DFT code, phono3py 4.13 and FourPhonon 1.3, with our own scripts for the force constants", "known_error": "In our test of r²SCAN near 300 K on 44 crystals that are bonded in three dimensions, it lay typically 13% above single crystals' measured values and 50% above polycrystals', and one in ten was off by a factor of 2."}, "notes": ["The crystal is taken as perfectly ordered, and any mixing of its elements on one kind of site, as in a solid solution, would usually lower the conductivity, and greatly if their masses differ widely.", "The conductivity is a mean over directions, for the perfect lattice as it is at 0 K, whether or not that survives to this temperature.", "The force constants were fitted to the forces in 100 randomly displaced supercells, with Born charges found by perturbation theory with r²SCAN.", "The strongest bonds set the cubic forces' share, which says little of a loosely held atom.", "The carriers' medians are weighted by the heat that each mode carries, and that of the free path needn't be the product of the other two. These medians follow whichever modes still carry the heat, so more scattering can raise them.", "The carriers' speed along a direction is only its part that way, and the figures that name no direction are of the mean.", "Branches are counted from the lowest at each wavevector.", "The phonons' mesh has 490 wavevectors, and a listed mode's share of the heat is that of all its equivalent wavevectors together. The modes nearest Γ also stand for the longer waves that the mesh misses, so their shares, and those of the lowest frequencies, depend on the mesh.", "Tunnelling between branches is in the conductivity, and is left out of the shares of the heat and of the medians.", "An element's sites are numbered in the order in which the structure lists them.", "Wavevectors q are in the reciprocal axes of the conventional cell.", "The remaining notes are on the crystal's structure and ground state.", "In a wide-gap oxide of Ti, V, Nb, Ta, Mo or W, the gap in r²SCAN is typically 0 to 15% below the measured edge of absorption, by our tests."], "structure": {"cell": {"a": 7.58, "b": 7.289, "c": 7.474, "beta": 119.65}, "sites": [["Ti", "4c", 0.25, 0.25, 0], ["As", "4e", 0, 0.1342, 0.25], ["O", "8f", 0.1156, 0.2702, 0.1589], ["O", "8f", 0.1716, -0.0007, 0.9412], ["F", "4e", 0, 0.6797, 0.25]], "relaxed_in": "r²SCAN", "starting_structure": "a guess, made by putting other elements into another crystal's structure, and relaxing or resizing it with learned potentials"}, "values": {"conductivity_W_per_m_K": 5.7, "conductivity_by_axis_W_per_m_K": {"a": 7.4, "b": 2.9, "c": 7.0}, "principal_conductivities_W_per_m_K": [2.9, 6.6, 7.5], "isotopically_pure_conductivity_W_per_m_K": 5.7, "conductivity_in_100_nm_grains_W_per_m_K": 4.4, "conductivity_by_axis_within_one_100_nm_grain_W_per_m_K": {"a": 5.6, "b": 2.2, "c": 5.5}, "frequency_below_which_heat_is_carried_in_100_nm_grains_cm-1": {"50%": 88, "90%": 317}, "percent_of_heat_by_the_lowest_three_branches_in_100_nm_grains": 57, "lattice_thermal_diffusivity_mm2_per_s": 2.4, "isochoric_heat_capacity_MJ_per_m3_K": 2.36, "heat_carriers": {"median_free_path_nm": 15, "median_speed_km_per_s": 3.1, "median_lifetime_ps": 5.2, "percent_of_heat_capacity_that_carries_half_the_heat": 1.7}, "heat_carriers_along_the_best_direction": {"median_speed_km_per_s": 2.8, "median_lifetime_ps": 5.4, "percent_of_heat_capacity_that_carries_half_the_heat": 0.74}, "heat_carriers_along_the_worst_direction": {"median_speed_km_per_s": 1.6, "median_lifetime_ps": 5.1, "percent_of_heat_capacity_that_carries_half_the_heat": 0.85}, "frequency_below_which_heat_is_carried_cm-1": {"50%": 70, "90%": 287}, "percent_of_heat_by_frequency_cm-1": {"0 to 50": 34, "50 to 100": 32, "100 to 150": 12, "150 to 200": 5, "200 to 250": 3, "250 to 300": 5, "300 to 350": 3, "350 to 400": 2, "over 400": 4}, "percent_of_heat_by_branch": {"1": 23, "2": 25, "3": 19, "4": 5, "5": 3, "6": 2, "7 to 42": 23}, "modes_that_carry_the_most_heat": [{"branch": 2, "at": "q = (0, 0, 1/7)", "equivalent_wavevectors": 2, "frequency_cm-1": 33, "speed_km_per_s": 6.1, "lifetime_ps": 25, "percent_of_heat": 3.0}, {"branch": 1, "at": "q = (1/5, 0, −1/7)", "equivalent_wavevectors": 2, "frequency_cm-1": 31, "speed_km_per_s": 4.2, "lifetime_ps": 33, "percent_of_heat": 2.4}, {"branch": 2, "at": "q = (0, 1/7, 1/7)", "equivalent_wavevectors": 4, "frequency_cm-1": 41, "speed_km_per_s": 5.4, "lifetime_ps": 15, "percent_of_heat": 2.3}, {"branch": 2, "at": "q = (1/5, 1/7, −1/7)", "equivalent_wavevectors": 4, "frequency_cm-1": 38, "speed_km_per_s": 3.9, "lifetime_ps": 22, "percent_of_heat": 2.2}, {"branch": 3, "at": "q = (1/5, 0, −1/7)", "equivalent_wavevectors": 2, "frequency_cm-1": 74, "speed_km_per_s": 7.4, "lifetime_ps": 8.3, "percent_of_heat": 1.8}, {"branch": 3, "at": "q = (0, 1/7, 0)", "equivalent_wavevectors": 2, "frequency_cm-1": 24, "speed_km_per_s": 3.5, "lifetime_ps": 49, "percent_of_heat": 1.7}, {"branch": 1, "at": "q = (0, 0, 1/7)", "equivalent_wavevectors": 2, "frequency_cm-1": 21, "speed_km_per_s": 3.1, "lifetime_ps": 52, "percent_of_heat": 1.6}, {"branch": 1, "at": "q = (1/5, 1/7, −1/7)", "equivalent_wavevectors": 4, "frequency_cm-1": 33, "speed_km_per_s": 3.0, "lifetime_ps": 30, "percent_of_heat": 1.6}], "heat_capacity_weighted_anharmonic_linewidth_percent_of_frequency": 2.4, "cubic_forces_at_classical_thermal_displacements_percent_of_harmonic": 15, "four_phonon_percent_of_heat_carrying_phonons_scattering": 12, "tunnelling_percent_of_conductivity": 10}, "ground_state": {"method": "r²SCAN", "program": "dft", "energy_above_hull_meV_per_atom": 0, "magnetic_order": "none"}, "notes_on_the_results": {"notes": ["The direction of the lowest principal value lies along b.", "The conductivity would be 13% higher without four-phonon scattering, and 1% lower in the relaxation-time approximation.", "Our own correction for the longest sound waves, which phono3py's mesh samples poorly, gives 12% of the conductivity.", "The grains' walls are taken to scatter every phonon. The conductivity in grains includes 0.58 W/(m K) of tunnelling, which was calculated again with the walls' scattering added to the modes' widths. The values by axis within one grain include tunnelling.", "Tunnelling isn't calculated again for the mean values without four-phonon scattering and with one isotope of each element, but is held at 0.58 W/(m K).", "By the fitted force constants, the lowest optical mode at Γ is 83 cm⁻¹, with 59% of its kinetic energy on O (33% on O1 and 26% on O2), 25% on As and 16% on F; and the lowest mode of the waves that double the cell, at q = (1/2, 1/2, 1/2), is 47 cm⁻¹, with 36% of its kinetic energy on Ti, 34% on O (18% on O2 and 16% on O1), 20% on As and 11% on F. A mode can be low because its atoms are heavy, so these shares needn't show which atom is held most loosely.", "A separate calculation of its harmonic spectrum, by frozen waves, found no imaginary mode at its own wavevectors."]}, "run_times": {"this_property": ["Drawing of randomly displaced supercells: 2 s on 4 vCPUs (AMD EPYC).", "r²SCAN single point, 48 runs: from 11 s (42 atoms, 4 k-points) to 28 s (70 atoms, 4 k-points) on 4 vCPUs (AMD EPYC), summing to 17 min.", "r²SCAN single point, 56 runs: from 7 s (56 atoms, 2×2×2 k-mesh) to 16 s (70 atoms, 12 k-points) on 16 vCPUs (AMD EPYC), summing to 9.8 min.", "r²SCAN DFPT permittivity and Born charges with their ground state (14 atoms, 63 k-points, further k-points of its own for the field's response): 15 s on 16 vCPUs (AMD EPYC).", "phono3py and FourPhonon, phonon Boltzmann transport with three-phonon scattering and randomly sampled four-phonon processes, after a fit of force constants to given forces (14 atoms, 490 three-phonon q-points): 5.7 min on 16 vCPUs (AMD EPYC).", "Together these used 5.3 vCPU-hours."]}}